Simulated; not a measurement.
{"material": "P2₁/c La₂Si₂O₇(011) on P4mm BaTiO₃(110)", "family": "junctions of semiconductors and insulators", "design": {"substrate": "BaTiO3", "film": "La2Si2O7", "fit": 1}, "method": "One abrupt interface between two stoichiometric slabs in vacuum, at 0 K, with the film strained to the substrate. Indices are on the axes of each space group's standard setting. Each crystal was relaxed beforehand in r²SCAN+rVV10 in VASP. The learned potential PET-MAD ranked its faces and endings, and with D3 chose the arrangement, and but for magnetic metals and some other magnets set the film's thinning and inner displacements and each slab's far face, which DFT holds as they are. r²SCAN+rVV10 in our DFT code (PAW, 480 eV, dipole correction) relaxed up to 6 Å on each side of the interface, and the same atoms of each slab alone, for up to three pairs of endings. The values are those of the pair with the highest work of separation less the cost of its two cuts, which is the potential's less what the bare slabs gain in DFT. Band edges are those of the unstrained bulk crystals in HSE06, plus any spin–orbit shift from r²SCAN in VASP, lined up by the atoms' potentials in each slab's middle, and followed to the interface along any field there.", "check_against_measurements": {"summary": "The valence offsets were compared with published measurements on 103 pairs, whatever face was measured, and the conduction offsets on 40, many of them derived from measured gaps. They were 0.91 and 0.93 eV off (root mean square). Half of the valence offsets were within 0.38 eV, but 19 missed by over 1 eV, and the worst by 3.9 eV. Sorted afterwards, those with a face that is said to be made neutral by a partly filled plane, or with a warning of a field, did no better than predicting no change, and those with a gap of over 6 eV were about 1.2 eV off. The work and the dipole are unchecked. About a fifth of the library was added after this comparison: most of its magnets, ordered alloys and semimetals, every crystal of over 24 atoms, and those with Pr, Nd or a noble gas.", "properties": {"valence offset": {"bar": "missed, with a mean error in a change of 0.92 eV, against a bar of 0.35 and 1.76 for predicting no change", "least_change_taken_as_resolved": "0.95 eV"}, "conduction offset": {"bar": "missed, with a mean error in a change of 0.70 eV, against a bar of 0.35 and 1.42 for predicting no change", "least_change_taken_as_resolved": "0.95 eV"}}}, "warnings": ["Only those faces of La₂Si₂O₇ that have small cells were tried, so it may have one of lower energy.", "Nothing tests how far the two crystals would react in time, or whether this interface could be grown. Other faces, endings or oxygen contents can give very different values."], "caution": "Some of these results are doubtful; see the notes after them.", "substrate": {"formula": "BaTiO3", "space_group": "P4mm", "lattice_lengths_A": [3.976, 3.976, 4.038], "face": "(110)", "cells_in_the_ending": 1, "outer_planes_before_relaxing": "O, BaTiO at 1.4 Å, O₂ at 2.8 Å (the cut goes through a plane of O₂, and leaves it partly filled, with O)", "on_the_relaxed_bare_face": "each element's outermost atom lies at a depth of 0.0 Å for O, 1.0 Å for Ba and 1.2 Å for Ti", "hse06_gap_eV": 3.28, "r2scan_rvv10_gap_without_spin_orbit_coupling_eV": 2.21, "spin_orbit_coupling_included": true, "bare_ionisation_energy_eV": 6.91, "bare_electron_affinity_eV": 3.62}, "film": {"formula": "La2Si2O7", "space_group": "P2_1/c", "lattice_lengths_A": [5.424, 8.746, 14.177], "face": "(011)", "cells_in_the_ending": 1, "outer_planes_before_relaxing": "La, La at 0.4 Å, O₂ at 0.9 Å, O₃ at 1.4 Å (the cut goes through a plane of La₂O, and leaves it partly filled, with La)", "on_the_relaxed_bare_face": "each element's outermost atom lies at a depth of 0.0 Å for La, 0.1 Å for O and 1.1 Å for Si", "note": "The lattice lengths are the unstrained crystal's, and the bare levels the strained film's.", "hse06_gap_eV": 6.95, "r2scan_rvv10_gap_without_spin_orbit_coupling_eV": 5.57, "spin_orbit_coupling_included": true, "bare_ionisation_energy_eV": 7.01, "bare_electron_affinity_eV": 0.06}, "fit": "1 cell of La₂Si₂O₇(011) on 4 of BaTiO₃(110), with [100] along [1-10], in 90.8 Å² and 272 atoms; the film is strained by +3.7% and +2.3% in the plane and −2.4% along its normal", "values": {"valence_offset_eV": -0.82, "conduction_offset_eV": 2.85, "work_of_separation_J_per_m2": 1.13, "shortest_distance_across_A": 2.1, "interface_dipole_eV": -0.71, "alignment": "straddling (type I), with the lower conduction edge in BaTiO₃ and the higher valence edge in BaTiO₃"}, "standard_errors": {}, "definitions": {"valence_offset_eV": "The film's valence edge less the substrate's.", "conduction_offset_eV": "The film's conduction edge less the substrate's.", "work_of_separation_J_per_m2": "The energy to part the interface into two relaxed slabs, with the film still strained.", "shortest_distance_across_A": "The shortest distance between an atom of the substrate and one of the film.", "interface_dipole_eV": "How far joining raises the film's levels against the substrate's, from where a common vacuum level puts them."}, "search": ["the learned potential PET-MAD, with D3's dispersion, relaxed 32 placings, and has a work of separation of 1.32 J/m² for this one", "BaTiO₃ ends, before relaxing and in one cell of its face, in O, BaTiO at 1.4 Å, O₂ at 2.8 Å (the cut goes through a plane of O₂, and leaves it partly filled, with O)", "La₂Si₂O₇ ends, before relaxing and in one cell of its face, in La, La at 0.4 Å, O₂ at 0.9 Å, O₃ at 1.4 Å (the cut goes through a plane of La₂O, and leaves it partly filled, with La)"], "other_endings": [], "bonding": "shortest distance across 2.10 Å (O–Ti, the film's atom first); contacts within 1.17 times their covalent radii and 0.7 Å of both atoms' shortest: O–Ti 1.1 per nm² at 2.10 Å, La–O 6.6 per nm² at 2.29–2.70 Å, O–Ba 7.7 per nm² at 2.56–3.17 Å, Si–Ba 1.1 per nm² at 3.34 Å", "structure": {"cell_A": [[0.0, 5.623, 0.0], [-16.152, 0.0, 0.0], [0.0, 0.0, 53.76]], "symbols": "O Ba Ti O O O Ba Ti O O O Ba Ti O O O Ba Ti O O O Ba Ti O O O Ba Ti O O O Ba Ti O O O Ba Ti O O O Ba Ti O O O Ba Ti O O O Ba Ti O O O Ba Ti O O O Ba Ti O O O Ba Ti O O O Ba Ti O O O Ba Ti O O O Ba Ti O O O Ba Ti O O O Ba Ti O O O Ba Ti O O O Ba Ti O O O Ba Ti O O O Ba Ti O O O Ba Ti O O O Ba Ti O O O Ba Ti O O O Ba Ti O O O Ba Ti O O La La O O O O O La O Si O O Si O Si Si O O O La O O O O La O O O Si Si O Si O O Si O La O O O O O La La La La O O O O O La O Si O O Si O Si Si O O O La O O O O La O O O Si Si O Si O O Si O La O O O O O La La La La O O O O O La O Si O O Si O Si Si O O O La O O O O La O O O Si Si O Si O O Si O La O O O O O La La", "substrate_atoms": 140, "positions_from_the_learned_potential_A": [[-10.14, 1.4, 6.5], [-12.12, 5.62, 7.53], [-10.05, 2.59, 7.77], [-8.15, 2.93, 7.69], [-10.16, 4.35, 9.01], [-10.13, 1.46, 9.18], [-12.1, 2.79, 10.52], [-10.01, 5.54, 10.48], [-8.17, 5.61, 10.48], [-10.14, 1.41, 11.91], [-10.14, 4.22, 11.91], [-12.1, 0.0, 13.31], [-10.03, 2.81, 13.31], [-8.16, 2.81, 13.31], [-10.14, 4.22, 14.72], [-10.14, 1.41, 14.72], [-12.1, 2.81, 16.12], [-10.03, 0.0, 16.12], [-8.16, 0.0, 16.12], [-10.14, 1.41, 17.53], [-10.14, 4.22, 17.53], [-12.1, 0.0, 18.94], [-10.03, 2.81, 18.94], [-8.16, 2.81, 18.94], [-10.13, 4.24, 20.39], [-10.13, 1.45, 20.33], [-12.11, 2.82, 21.71], [-9.96, 5.57, 21.79], [-8.15, 0.03, 21.74], [-10.14, 1.46, 23.11], [-10.15, 4.34, 23.25], [-12.19, 0.03, 24.57], [-10.03, 2.68, 24.43], [-8.2, 2.92, 24.6], [-10.46, 1.64, 25.85], [-6.1, 1.4, 6.5], [-8.08, 5.62, 7.53], [-6.02, 2.59, 7.77], [-4.11, 2.93, 7.69], [-6.12, 4.35, 9.01], [-6.09, 1.46, 9.18], [-8.06, 2.79, 10.52], [-5.97, 5.54, 10.48], [-4.13, 5.61, 10.48], [-6.1, 1.41, 11.91], [-6.1, 4.22, 11.91], [-8.06, 0.0, 13.31], [-5.99, 2.81, 13.31], [-4.12, 2.81, 13.31], [-6.1, 4.22, 14.72], [-6.1, 1.41, 14.72], [-8.06, 2.81, 16.12], [-5.99, 0.0, 16.12], [-4.12, 0.0, 16.12], [-6.1, 1.41, 17.53], [-6.1, 4.22, 17.53], [-8.06, 0.0, 18.94], [-5.99, 2.81, 18.94], [-4.12, 2.81, 18.94], [-6.1, 4.23, 20.42], [-6.1, 1.44, 20.34], [-8.08, 2.82, 21.73], [-5.97, 5.59, 21.79], [-4.15, 0.01, 21.77], [-6.07, 1.53, 23.1], [-6.15, 4.44, 23.35], [-8.09, 0.14, 25.46], [-5.97, 2.79, 24.35], [-4.07, 2.99, 24.48], [-6.04, 1.8, 25.87], [-2.06, 1.4, 6.5], [-4.04, 5.62, 7.53], [-1.98, 2.59, 7.77], [-0.07, 2.93, 7.69], [-2.08, 4.35, 9.01], [-2.05, 1.46, 9.18], [-4.02, 2.79, 10.52], [-1.93, 5.54, 10.48], [-0.09, 5.61, 10.48], [-2.06, 1.41, 11.91], [-2.06, 4.22, 11.91], [-4.03, 0.0, 13.31], [-1.95, 2.81, 13.31], [-0.08, 2.81, 13.31], [-2.06, 4.22, 14.72], [-2.06, 1.41, 14.72], [-4.03, 2.81, 16.12], [-1.95, 0.0, 16.12], [-0.08, 0.0, 16.12], [-2.06, 1.41, 17.53], [-2.06, 4.22, 17.53], [-4.03, 0.0, 18.94], [-1.95, 2.81, 18.94], [-0.08, 2.81, 18.94], [-2.07, 4.24, 20.38], [-2.09, 1.44, 20.31], [-4.02, 2.82, 21.68], [-1.96, 5.57, 21.75], [-0.12, 0.04, 21.75], [-2.08, 1.5, 23.05], [-2.06, 4.39, 23.25], [-4.04, 0.07, 25.15], [-2.05, 2.68, 24.4], [-0.1, 2.89, 24.58], [-2.01, 1.55, 25.77], [-14.18, 1.4, 6.5], [-0.0, 5.62, 7.53], [-14.09, 2.59, 7.77], [-12.19, 2.93, 7.69], [-14.2, 4.35, 9.01], [-14.17, 1.46, 9.18], [-16.14, 2.79, 10.52], [-14.05, 5.54, 10.48], [-12.2, 5.61, 10.48], [-14.18, 1.41, 11.91], [-14.18, 4.22, 11.91], [-16.14, 0.0, 13.31], [-14.06, 2.81, 13.31], [-12.2, 2.81, 13.31], [-14.18, 4.22, 14.72], [-14.18, 1.41, 14.72], [-16.14, 2.81, 16.12], [-14.06, 0.0, 16.12], [-12.2, 0.0, 16.12], [-14.18, 1.41, 17.53], [-14.18, 4.22, 17.53], [-16.14, 0.0, 18.94], [-14.06, 2.81, 18.94], [-12.2, 2.81, 18.94], [-14.18, 4.25, 20.34], [-14.19, 1.45, 20.33], [-16.11, 2.81, 21.73], [-14.05, 5.61, 21.73], [-12.22, 0.03, 21.76], [-14.16, 1.48, 23.15], [-14.23, 4.32, 23.12], [-16.14, 5.56, 24.55], [-14.02, 2.81, 24.52], [-12.19, 3.01, 24.48], [-14.08, 1.6, 25.89], [-7.93, 4.87, 47.26], [-1.63, 4.62, 47.02], [-9.59, 0.81, 47.13], [-9.83, 3.53, 46.78], [-1.38, 2.33, 46.91], [-15.72, 5.05, 46.63], [-6.68, 3.14, 46.68], [-11.76, 5.09, 46.2], [-3.16, 0.55, 46.0], [-9.77, 2.05, 46.06], [-6.52, 0.52, 45.95], [-3.44, 3.37, 45.88], [-2.51, 2.02, 45.79], [-13.66, 3.67, 45.55], [-6.86, 2.06, 45.47], [-14.7, 4.92, 45.39], [-11.12, 1.64, 45.29], [-13.69, 0.57, 45.24], [-8.46, 2.05, 45.07], [-4.79, 4.82, 44.61], [-1.9, 2.04, 44.25], [-5.99, 2.58, 44.22], [-11.4, 4.33, 44.18], [-15.65, 4.78, 44.06], [-12.81, 2.18, 43.68], [-9.13, 5.02, 43.11], [-3.86, 0.73, 42.94], [-6.44, 5.38, 42.95], [-2.78, 1.96, 42.89], [-10.71, 4.8, 42.8], [-3.61, 3.35, 42.61], [-15.26, 4.81, 42.49], [-14.22, 3.57, 42.16], [-11.38, 0.53, 42.19], [-7.81, 5.07, 42.18], [-14.46, 0.56, 42.06], [-5.86, 2.06, 41.95], [-11.04, 3.55, 41.79], [-1.84, 1.57, 41.63], [-0.41, 4.5, 41.58], [-7.68, 3.7, 41.29], [-7.89, 0.68, 41.07], [-2.73, 4.95, 40.88], [-15.92, 2.16, 40.75], [-12.81, 4.87, 40.41], [-9.84, 2.08, 40.29], [-4.68, 0.73, 40.09], [-4.89, 3.34, 39.86], [-12.16, 2.54, 39.58], [-10.73, 5.47, 39.53], [-1.53, 3.48, 39.37], [-6.71, 4.98, 39.21], [-14.26, 0.85, 39.1], [-4.76, 1.97, 38.98], [-1.19, 0.88, 38.97], [-14.51, 3.46, 39.01], [-13.46, 2.22, 38.68], [-8.96, 3.67, 38.58], [-1.83, 2.25, 38.34], [-9.79, 5.05, 38.28], [-6.1, 1.6, 38.15], [-8.73, 0.67, 38.14], [-3.42, 2.02, 38.05], [-16.02, 4.91, 37.59], [-13.06, 2.2, 37.11], [-1.05, 2.74, 37.01], [-6.56, 4.33, 37.05], [-10.71, 4.86, 36.95], [-7.74, 2.15, 36.47], [-4.18, 5.04, 36.01], [-15.03, 0.77, 35.92], [-1.51, 5.46, 35.9], [-13.97, 2.01, 35.78], [-5.77, 4.82, 35.72], [-14.8, 3.39, 35.48], [-10.3, 4.84, 35.38], [-9.26, 3.6, 35.05], [-6.42, 0.56, 35.08], [-2.85, 5.1, 35.08], [-9.5, 0.59, 34.96], [-0.9, 2.09, 34.85], [-6.08, 3.58, 34.69], [-13.03, 1.6, 34.53], [-11.6, 4.53, 34.48], [-2.72, 3.73, 34.19], [-2.93, 0.71, 33.97], [-13.92, 4.98, 33.77], [-10.96, 2.19, 33.65], [-7.84, 4.9, 33.31], [-4.88, 2.11, 33.18], [-15.87, 0.76, 32.98], [-16.08, 3.37, 32.76], [-7.2, 2.57, 32.48], [-5.77, 5.5, 32.43], [-12.72, 3.51, 32.27], [-1.75, 5.01, 32.11], [-9.3, 0.88, 32.0], [-15.95, 2.0, 31.9], [-12.4, 0.88, 31.87], [-9.55, 3.5, 31.91], [-8.52, 2.25, 31.58], [-4.04, 3.7, 31.45], [-13.04, 2.25, 31.26], [-4.85, 5.1, 31.18], [-1.22, 1.68, 31.22], [-3.75, 0.67, 31.11], [-14.63, 2.01, 30.98], [-11.11, 4.79, 30.34], [-8.15, 2.25, 29.98], [-12.27, 2.7, 29.93], [-1.16, 4.35, 29.82], [-5.77, 5.02, 29.81], [-2.81, 2.36, 29.55], [-15.36, 5.57, 28.13], [-10.33, 0.85, 29.02], [-12.68, 5.33, 27.98], [-9.26, 2.02, 28.73], [-0.82, 5.13, 28.44], [-10.07, 3.4, 28.5], [-5.02, 5.16, 28.32], [-4.0, 3.92, 28.27], [-1.43, 0.99, 28.42], [-14.09, 4.65, 27.59], [-4.44, 1.02, 28.19], [-12.14, 2.06, 27.69], [-1.2, 4.24, 27.14], [-8.25, 1.6, 27.56], [-6.14, 4.81, 27.19], [-14.28, 3.18, 28.23], [-14.23, 4.36, 25.96], [-6.27, 2.53, 28.0], [-16.1, 2.26, 27.05]], "relaxed_positions_A": [[-10.14, 1.4, 6.5], [-12.12, 5.62, 7.53], [-10.05, 2.59, 7.77], [-8.15, 2.93, 7.69], [-10.16, 4.35, 9.01], [-10.13, 1.46, 9.18], [-12.1, 2.79, 10.52], [-10.01, 5.54, 10.48], [-8.17, 5.61, 10.48], [-10.14, 1.41, 11.91], [-10.14, 4.22, 11.91], [-12.1, 0.0, 13.31], [-10.03, 2.81, 13.31], [-8.16, 2.81, 13.31], [-10.14, 4.22, 14.72], [-10.14, 1.41, 14.72], [-12.1, 2.81, 16.12], [-10.03, 0.0, 16.12], [-8.16, 0.0, 16.12], [-10.14, 1.41, 17.53], [-10.14, 4.22, 17.53], [-12.1, 0.0, 18.94], [-10.03, 2.81, 18.94], [-8.16, 2.81, 18.94], [-10.13, 4.24, 20.38], [-10.14, 1.45, 20.33], [-12.11, 2.83, 21.71], [-9.97, 5.57, 21.79], [-8.15, 0.03, 21.73], [-10.14, 1.47, 23.09], [-10.15, 4.35, 23.25], [-12.19, 0.03, 24.59], [-10.03, 2.68, 24.42], [-8.19, 2.9, 24.58], [-10.44, 1.63, 25.84], [-6.1, 1.4, 6.5], [-8.08, 5.62, 7.53], [-6.02, 2.59, 7.77], [-4.11, 2.93, 7.69], [-6.12, 4.35, 9.01], [-6.09, 1.46, 9.18], [-8.06, 2.79, 10.52], [-5.97, 5.54, 10.48], [-4.13, 5.61, 10.48], [-6.1, 1.41, 11.91], [-6.1, 4.22, 11.91], [-8.06, 0.0, 13.31], [-5.99, 2.81, 13.31], [-4.12, 2.81, 13.31], [-6.1, 4.22, 14.72], [-6.1, 1.41, 14.72], [-8.06, 2.81, 16.12], [-5.99, 0.0, 16.12], [-4.12, 0.0, 16.12], [-6.1, 1.41, 17.53], [-6.1, 4.22, 17.53], [-8.06, 0.0, 18.94], [-5.99, 2.81, 18.94], [-4.12, 2.81, 18.94], [-6.1, 4.24, 20.41], [-6.1, 1.45, 20.33], [-8.08, 2.82, 21.73], [-5.97, 5.59, 21.79], [-4.15, 0.02, 21.76], [-6.07, 1.54, 23.09], [-6.14, 4.44, 23.34], [-8.1, 0.13, 25.48], [-5.98, 2.78, 24.35], [-4.07, 2.97, 24.48], [-6.04, 1.78, 25.86], [-2.06, 1.4, 6.5], [-4.04, 5.62, 7.53], [-1.98, 2.59, 7.77], [-0.07, 2.93, 7.69], [-2.08, 4.35, 9.01], [-2.05, 1.46, 9.18], [-4.02, 2.79, 10.52], [-1.93, 5.54, 10.48], [-0.09, 5.61, 10.48], [-2.06, 1.41, 11.91], [-2.06, 4.22, 11.91], [-4.03, 0.0, 13.31], [-1.95, 2.81, 13.31], [-0.08, 2.81, 13.31], [-2.06, 4.22, 14.72], [-2.06, 1.41, 14.72], [-4.03, 2.81, 16.12], [-1.95, 0.0, 16.12], [-0.08, 0.0, 16.12], [-2.06, 1.41, 17.53], [-2.06, 4.22, 17.53], [-4.03, 0.0, 18.94], [-1.95, 2.81, 18.94], [-0.08, 2.81, 18.94], [-2.07, 4.24, 20.37], [-2.09, 1.44, 20.31], [-4.02, 2.82, 21.69], [-1.96, 5.57, 21.75], [-0.12, 0.04, 21.74], [-2.08, 1.5, 23.04], [-2.06, 4.4, 23.25], [-4.03, 0.06, 25.2], [-2.05, 2.67, 24.39], [-0.1, 2.88, 24.57], [-2.01, 1.52, 25.74], [-14.18, 1.4, 6.5], [-0.0, 5.62, 7.53], [-14.09, 2.59, 7.77], [-12.19, 2.93, 7.69], [-14.2, 4.35, 9.01], [-14.17, 1.46, 9.18], [-16.14, 2.79, 10.52], [-14.05, 5.54, 10.48], [-12.2, 5.61, 10.48], [-14.18, 1.41, 11.91], [-14.18, 4.22, 11.91], [-16.14, 0.0, 13.31], [-14.06, 2.81, 13.31], [-12.2, 2.81, 13.31], [-14.18, 4.22, 14.72], [-14.18, 1.41, 14.72], [-16.14, 2.81, 16.12], [-14.06, 0.0, 16.12], [-12.2, 0.0, 16.12], [-14.18, 1.41, 17.53], [-14.18, 4.22, 17.53], [-16.14, 0.0, 18.94], [-14.06, 2.81, 18.94], [-12.2, 2.81, 18.94], [-14.18, 4.25, 20.33], [-14.19, 1.45, 20.32], [-16.11, 2.81, 21.73], [-14.05, 5.62, 21.74], [-12.21, 0.03, 21.76], [-14.16, 1.47, 23.14], [-14.22, 4.32, 23.11], [-16.14, 5.55, 24.55], [-14.02, 2.81, 24.52], [-12.19, 3.0, 24.48], [-14.07, 1.58, 25.88], [-7.92, 4.85, 47.27], [-1.62, 4.61, 47.04], [-9.58, 0.8, 47.15], [-9.82, 3.52, 46.79], [-1.37, 2.32, 46.92], [-15.71, 5.04, 46.65], [-6.68, 3.13, 46.7], [-11.75, 5.08, 46.21], [-3.16, 0.54, 46.02], [-9.76, 2.04, 46.08], [-6.51, 0.51, 45.97], [-3.43, 3.36, 45.9], [-2.5, 2.01, 45.81], [-13.65, 3.66, 45.57], [-6.85, 2.05, 45.49], [-14.69, 4.9, 45.41], [-11.11, 1.63, 45.3], [-13.68, 0.56, 45.25], [-8.45, 2.04, 45.08], [-4.78, 4.81, 44.63], [-1.89, 2.03, 44.27], [-5.98, 2.57, 44.24], [-11.39, 4.32, 44.2], [-15.64, 4.77, 44.08], [-12.8, 2.17, 43.7], [-9.12, 5.01, 43.12], [-3.85, 0.72, 42.95], [-6.44, 5.37, 42.97], [-2.77, 1.95, 42.91], [-10.71, 4.79, 42.81], [-3.6, 3.34, 42.63], [-15.25, 4.8, 42.51], [-14.21, 3.56, 42.17], [-11.37, 0.52, 42.2], [-7.8, 5.05, 42.2], [-14.45, 0.55, 42.08], [-5.86, 2.05, 41.97], [-11.03, 3.54, 41.81], [-1.83, 1.56, 41.65], [-0.4, 4.49, 41.6], [-7.67, 3.69, 41.31], [-7.88, 0.67, 41.09], [-2.72, 4.94, 40.9], [-15.91, 2.14, 40.77], [-12.8, 4.86, 40.43], [-9.83, 2.07, 40.3], [-4.67, 0.72, 40.11], [-4.88, 3.33, 39.88], [-12.15, 2.53, 39.6], [-10.72, 5.46, 39.55], [-1.52, 3.47, 39.39], [-6.7, 4.97, 39.23], [-14.25, 0.84, 39.12], [-4.75, 1.96, 39.0], [-1.18, 0.87, 38.99], [-14.5, 3.45, 39.02], [-13.45, 2.21, 38.69], [-8.95, 3.66, 38.6], [-1.83, 2.24, 38.36], [-9.78, 5.04, 38.3], [-6.09, 1.59, 38.17], [-8.73, 0.66, 38.16], [-3.41, 2.01, 38.07], [-16.01, 4.9, 37.6], [-13.05, 2.19, 37.12], [-1.04, 2.73, 37.03], [-6.55, 4.32, 37.07], [-10.7, 4.85, 36.97], [-7.73, 2.14, 36.49], [-4.17, 5.03, 36.03], [-15.02, 0.76, 35.93], [-1.5, 5.45, 35.92], [-13.97, 2.0, 35.79], [-5.77, 4.81, 35.74], [-14.8, 3.38, 35.5], [-10.29, 4.83, 35.4], [-9.25, 3.59, 35.07], [-6.41, 0.55, 35.1], [-2.84, 5.08, 35.09], [-9.49, 0.57, 34.98], [-0.9, 2.08, 34.87], [-6.07, 3.57, 34.71], [-13.03, 1.59, 34.55], [-11.59, 4.52, 34.5], [-2.71, 3.72, 34.21], [-2.92, 0.7, 33.99], [-13.91, 4.97, 33.79], [-10.95, 2.17, 33.66], [-7.84, 4.89, 33.33], [-4.87, 2.1, 33.2], [-15.86, 0.75, 33.0], [-16.08, 3.36, 32.78], [-7.19, 2.56, 32.49], [-5.76, 5.49, 32.44], [-12.71, 3.5, 32.28], [-1.74, 5.0, 32.13], [-9.29, 0.87, 32.02], [-15.95, 1.99, 31.92], [-12.39, 0.87, 31.88], [-9.54, 3.49, 31.92], [-8.51, 2.24, 31.6], [-4.03, 3.69, 31.45], [-13.04, 2.24, 31.27], [-4.85, 5.09, 31.19], [-1.22, 1.67, 31.23], [-3.76, 0.67, 31.11], [-14.63, 2.01, 30.98], [-11.09, 4.78, 30.4], [-8.14, 2.23, 29.99], [-12.28, 2.72, 29.94], [-1.17, 4.35, 29.81], [-5.77, 4.99, 29.82], [-2.81, 2.35, 29.57], [-15.36, 5.57, 28.12], [-10.33, 0.84, 29.03], [-12.67, 5.33, 27.91], [-9.26, 2.01, 28.75], [-0.82, 5.13, 28.43], [-10.08, 3.39, 28.51], [-5.02, 5.14, 28.33], [-4.01, 3.9, 28.26], [-1.44, 0.99, 28.4], [-14.09, 4.65, 27.57], [-4.44, 1.0, 28.2], [-12.14, 2.06, 27.7], [-1.19, 4.23, 27.13], [-8.25, 1.61, 27.57], [-6.15, 4.8, 27.2], [-14.28, 3.18, 28.22], [-14.24, 4.34, 25.94], [-6.26, 2.51, 28.02], [-16.1, 2.26, 27.03]], "largest_force_eV_per_A": 0.064}, "notes_on_the_results": {"warnings": ["BaTiO₃'s bare levels, and so the dipole, are those of its partly filled plane, and may be far from a real surface's. So may the line-up, where the crystals hardly bond.", "La₂Si₂O₇'s bare levels, and so the dipole, are those of its partly filled plane, and may be far from a real surface's. So may the line-up, where the crystals hardly bond.", "The joined cell has rearranged, moving an atom of O in La₂Si₂O₇ by 2.2 Å, and another search could end elsewhere.", "Alone, the slab of La₂Si₂O₇ has rearranged, moving an atom of La by 2.4 Å. Its bare levels are that slab's, and the work is measured against it."]}, "run_times": ["structure search with the learned potential PET-MAD and D3 (272 atoms): 1,315 s on 16 vCPUs (AMD EPYC).", "r²SCAN+rVV10 potentials and edges of a bulk crystal in our DFT code, 2 runs (5 to 44 atoms): 7 to 11 s each on 16 vCPUs (AMD EPYC, Intel Xeon).", "HSE06 band edges of a bulk crystal in our DFT code (5 atoms): 14 s on 16 vCPUs (Intel Xeon).", "HSE06 band edges of a bulk crystal in our DFT code (44 atoms): 19 s on 60 vCPUs (AMD EPYC).", "r²SCAN+rVV10 relaxation of a slab in our DFT code, 3 runs (132 to 272 atoms): 169 to 1,407 s each on 16 vCPUs (AMD EPYC).", "r²SCAN+rVV10 single point of a slab in our DFT code, 3 runs (132 to 272 atoms): 79 to 607 s each on 16 vCPUs (AMD EPYC, Intel Xeon)."]}